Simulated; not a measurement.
{"material": "F-43m ZnSe(110) on Pna2₁ MgGeN₂(010)", "family": "junctions of semiconductors and insulators", "design": {"substrate": "MgGeN2", "film": "ZnSe", "fit": 1}, "method": "One abrupt interface between two stoichiometric slabs in vacuum, at 0 K, with the film strained to the substrate. Indices are on the axes of each space group's standard setting. Each crystal was relaxed beforehand in r²SCAN+rVV10 in VASP. The learned potential PET-MAD ranked its faces and endings, and with D3 chose the arrangement, and but for magnetic metals and some other magnets set the film's thinning and inner displacements and each slab's far face, which DFT holds as they are. r²SCAN+rVV10 in our DFT code (PAW, 480 eV, dipole correction) relaxed up to 6 Å on each side of the interface, and the same atoms of each slab alone, for up to three pairs of endings. The values are those of the pair with the highest work of separation less the cost of its two cuts, which is the potential's less what the bare slabs gain in DFT. Band edges are those of the unstrained bulk crystals in HSE06, plus any spin–orbit shift from r²SCAN in VASP, lined up by the atoms' potentials in each slab's middle, and followed to the interface along any field there.", "check_against_measurements": {"summary": "The valence offsets were compared with published measurements on 103 pairs, whatever face was measured, and the conduction offsets on 40, many of them derived from measured gaps. They were 0.91 and 0.93 eV off (root mean square). Half of the valence offsets were within 0.38 eV, but 19 missed by over 1 eV, and the worst by 3.9 eV. Sorted afterwards, those with a face that is said to be made neutral by a partly filled plane, or with a warning of a field, did no better than predicting no change, and those with a gap of over 6 eV were about 1.2 eV off. The work and the dipole are unchecked. About a fifth of the library was added after this comparison: most of its magnets, ordered alloys and semimetals, every crystal of over 24 atoms, and those with Pr, Nd or a noble gas.", "properties": {"valence offset": {"bar": "missed, with a mean error in a change of 0.92 eV, against a bar of 0.35 and 1.76 for predicting no change", "least_change_taken_as_resolved": "0.95 eV"}, "conduction offset": {"bar": "missed, with a mean error in a change of 0.70 eV, against a bar of 0.35 and 1.42 for predicting no change", "least_change_taken_as_resolved": "0.95 eV"}}}, "known_limit": "Our DFT code often warns that a k-mesh, which is shifted off Γ, lacks the crystal's symmetry. For 107 bulk crystals with that warning, the HSE06 gaps were within 0.1 eV of VASP's. Its effect on the slabs is untested.", "warnings": ["Nothing tests how far the two crystals would react in time, or whether this interface could be grown. Other faces, endings or oxygen contents can give very different values."], "substrate": {"formula": "MgGeN2", "space_group": "Pna2_1", "lattice_lengths_A": [5.491, 6.593, 5.162], "face": "(010)", "cells_in_the_ending": 1, "outer_planes_before_relaxing": "MgGeN₂, MgGeN₂ at 1.8 Å", "on_the_relaxed_bare_face": "each element's outermost atom lies at a depth of 0.0 Å for N, 0.2 Å for Mg and 0.4 Å for Ge", "hse06_gap_eV": 4.17, "r2scan_rvv10_gap_without_spin_orbit_coupling_eV": 3.33, "spin_orbit_coupling_included": true, "bare_ionisation_energy_eV": 6.53, "bare_electron_affinity_eV": 2.37}, "film": {"formula": "ZnSe", "space_group": "F-43m", "lattice_lengths_A": [5.645, 5.645, 5.645], "face": "(110)", "cells_in_the_ending": 1, "outer_planes_before_relaxing": "ZnSe, ZnSe at 2.0 Å", "on_the_relaxed_bare_face": "each element's outermost atom lies at a depth of 0.0 Å for Se and 0.7 Å for Zn", "note": "The lattice lengths are the unstrained crystal's, and the bare levels the strained film's.", "hse06_gap_eV": 2.34, "r2scan_rvv10_gap_without_spin_orbit_coupling_eV": 1.87, "spin_orbit_coupling_included": true, "bare_ionisation_energy_eV": 6.15, "bare_electron_affinity_eV": 3.81}, "fit": "4 cells of ZnSe(110) on 3 of MgGeN₂(010), with [001] along [100], in 85.0 Å² and 224 atoms; the film is strained by −2.7% and −3.0% in the plane and +2.3% along its normal", "values": {"valence_offset_eV": 0.95, "conduction_offset_eV": -0.88, "work_of_separation_J_per_m2": 0.79, "shortest_distance_across_A": 1.99, "interface_dipole_eV": 0.57, "alignment": "straddling (type I), with the lower conduction edge in ZnSe and the higher valence edge in ZnSe"}, "standard_errors": {}, "definitions": {"valence_offset_eV": "The film's valence edge less the substrate's.", "conduction_offset_eV": "The film's conduction edge less the substrate's.", "work_of_separation_J_per_m2": "The energy to part the interface into two relaxed slabs, with the film still strained.", "shortest_distance_across_A": "The shortest distance between an atom of the substrate and one of the film.", "interface_dipole_eV": "How far joining raises the film's levels against the substrate's, from where a common vacuum level puts them."}, "search": ["the learned potential PET-MAD, with D3's dispersion, relaxed 32 placings of 2 pairs of endings, and has a work of separation of 0.79 J/m² for this one", "MgGeN₂ ends, before relaxing and in one cell of its face, in MgGeN₂, MgGeN₂ at 1.8 Å", "ZnSe ends, before relaxing and in one cell of its face, in ZnSe, ZnSe at 2.0 Å"], "other_endings": ["in the same DFT with MgGeN₂ ending in another arrangement of the same planes, which ranks 0.07 J/m² behind: valence offset +1.09 eV, conduction offset −0.73 eV, dipole +0.75 eV and work of separation 0.82 J/m², with a bare ionisation energy of 6.50 eV for MgGeN₂ and Zn–N nearest across (its joined cell's furthest atom, of Zn, moved 0.80 Å)"], "bonding": "shortest distance across 1.99 Å (Zn–N, the film's atom first); contacts within 1.17 times their covalent radii and 0.7 Å of both atoms' shortest: Zn–N 3.5 per nm² at 1.99–2.03 Å, Se–Ge 2.4 per nm² at 2.63–2.78 Å, Zn–Mg 1.2 per nm² at 2.67 Å, Se–Mg 2.4 per nm² at 2.68–2.72 Å", "structure": {"cell_A": [[0.0, 5.491, 0.0], [-15.485, 0.0, 0.0], [0.0, 0.0, 53.76]], "symbols": "N Ge Mg N N Mg Ge N N Ge Mg N N Mg Ge N N Ge Mg N N Mg Ge N N Ge Mg N N Mg Ge N N Ge Mg N N Mg Ge N N Ge Mg N N Mg Ge N N Ge Mg N N Mg Ge N N Ge Mg N N Mg Ge N N Ge Mg N N Mg Ge N N Ge Mg N N Mg Ge N N Ge Mg N N Mg Ge N N Ge Mg N N Mg Ge N N Ge Mg N N Mg Ge N N Ge Mg N N Mg Ge N N Ge Mg N N Mg Ge N N Ge Mg N N Mg Ge N N Ge Mg N N Mg Ge N N Ge Mg N N Mg Ge N Zn Se Zn Se Zn Se Zn Se Zn Se Zn Se Zn Se Zn Se Zn Se Zn Se Zn Se Zn Se Zn Se Zn Se Zn Se Zn Se Zn Se Zn Se Zn Se Zn Se Zn Se Zn Se Zn Se Zn Se Zn Se Zn Se Zn Se Zn Se Zn Se Zn Se Zn Se Zn Se Zn Se Zn Se Zn Se Zn Se Zn Se Zn Se Zn Se Zn Se", "substrate_atoms": 144, "positions_from_the_learned_potential_A": [[-7.24, 2.25, 7.45], [-7.86, 0.68, 7.88], [-5.24, 2.25, 7.61], [-9.62, 0.36, 7.72], [-7.04, 5.14, 9.13], [-7.75, 3.25, 9.18], [-5.18, 5.09, 9.23], [-9.85, 3.3, 9.34], [-9.84, 0.56, 10.76], [-5.21, 2.35, 10.87], [-7.74, 0.47, 10.93], [-7.06, 2.43, 10.99], [-9.64, 3.08, 12.41], [-5.16, 5.02, 12.51], [-7.78, 3.15, 12.53], [-7.25, 4.94, 12.65], [-7.25, 2.2, 14.05], [-7.78, 0.4, 14.17], [-5.16, 2.28, 14.19], [-9.64, 0.33, 14.29], [-7.06, 5.16, 15.7], [-7.74, 3.21, 15.81], [-5.2, 5.09, 15.83], [-9.84, 3.3, 15.94], [-9.84, 0.55, 17.35], [-5.2, 2.34, 17.46], [-7.74, 0.47, 17.48], [-7.06, 2.42, 17.59], [-9.64, 3.08, 19.0], [-5.16, 5.02, 19.11], [-7.78, 3.15, 19.12], [-7.25, 4.94, 19.24], [-7.25, 2.2, 20.65], [-7.78, 0.4, 20.76], [-5.16, 2.28, 20.78], [-9.63, 0.34, 20.88], [-7.05, 5.19, 22.32], [-7.73, 3.23, 22.37], [-5.19, 5.11, 22.43], [-9.83, 3.31, 22.49], [-9.84, 0.57, 23.92], [-5.15, 2.4, 24.05], [-7.77, 0.5, 24.11], [-7.01, 2.42, 24.17], [-9.59, 3.21, 25.45], [-5.33, 5.07, 25.67], [-7.83, 3.32, 25.52], [-7.36, 5.0, 25.95], [-2.08, 2.25, 7.45], [-2.7, 0.68, 7.88], [-0.08, 2.25, 7.61], [-4.45, 0.36, 7.72], [-1.88, 5.14, 9.13], [-2.59, 3.25, 9.18], [-0.02, 5.09, 9.23], [-4.69, 3.3, 9.34], [-4.67, 0.56, 10.76], [-0.05, 2.35, 10.87], [-2.58, 0.47, 10.93], [-1.9, 2.43, 10.99], [-4.48, 3.08, 12.41], [-0.0, 5.02, 12.51], [-2.62, 3.15, 12.53], [-2.09, 4.94, 12.65], [-2.09, 2.2, 14.05], [-2.62, 0.4, 14.17], [-0.0, 2.28, 14.19], [-4.48, 0.33, 14.29], [-1.9, 5.16, 15.7], [-2.58, 3.21, 15.81], [-0.04, 5.09, 15.83], [-4.67, 3.3, 15.94], [-4.67, 0.55, 17.35], [-0.04, 2.34, 17.46], [-2.58, 0.47, 17.48], [-1.9, 2.42, 17.59], [-4.48, 3.08, 19.0], [-0.0, 5.02, 19.11], [-2.62, 3.15, 19.12], [-2.09, 4.94, 19.24], [-2.09, 2.2, 20.65], [-2.62, 0.4, 20.76], [-0.0, 2.28, 20.78], [-4.47, 0.34, 20.89], [-1.91, 5.18, 22.33], [-2.58, 3.2, 22.41], [-0.05, 5.11, 22.41], [-4.68, 3.32, 22.5], [-4.67, 0.59, 23.98], [-0.06, 2.37, 24.03], [-2.56, 0.44, 24.21], [-1.91, 2.38, 24.24], [-4.45, 3.29, 25.48], [-15.36, 5.12, 25.67], [-2.66, 3.3, 25.65], [-1.91, 4.89, 25.98], [-12.4, 2.25, 7.45], [-13.03, 0.68, 7.88], [-10.4, 2.25, 7.61], [-14.78, 0.36, 7.72], [-12.2, 5.14, 9.13], [-12.92, 3.25, 9.18], [-10.34, 5.09, 9.23], [-15.01, 3.3, 9.34], [-15.0, 0.56, 10.76], [-10.37, 2.35, 10.87], [-12.9, 0.47, 10.93], [-12.23, 2.43, 10.99], [-14.8, 3.08, 12.41], [-10.32, 5.02, 12.51], [-12.94, 3.15, 12.53], [-12.42, 4.94, 12.65], [-12.42, 2.2, 14.05], [-12.94, 0.4, 14.17], [-10.32, 2.28, 14.19], [-14.8, 0.33, 14.29], [-12.22, 5.16, 15.7], [-12.9, 3.21, 15.81], [-10.36, 5.09, 15.83], [-15.0, 3.3, 15.94], [-15.0, 0.55, 17.35], [-10.36, 2.34, 17.46], [-12.9, 0.47, 17.48], [-12.22, 2.42, 17.59], [-14.8, 3.08, 19.0], [-10.32, 5.02, 19.11], [-12.94, 3.15, 19.12], [-12.42, 4.94, 19.24], [-12.42, 2.2, 20.65], [-12.94, 0.4, 20.76], [-10.32, 2.28, 20.78], [-14.8, 0.34, 20.88], [-12.22, 5.15, 22.29], [-12.93, 3.21, 22.34], [-10.36, 5.09, 22.41], [-15.03, 3.31, 22.5], [-14.98, 0.6, 23.9], [-10.31, 2.36, 24.02], [-12.89, 0.47, 24.08], [-12.18, 2.36, 24.12], [-14.76, 3.23, 25.42], [-10.36, 5.07, 25.68], [-13.02, 3.32, 25.37], [-12.38, 4.89, 25.83], [-14.5, 3.26, 45.65], [-0.95, 4.42, 46.31], [-12.56, 0.08, 44.18], [-14.5, 1.52, 44.04], [-14.5, 2.87, 42.01], [-12.56, 4.3, 42.07], [-12.56, 0.1, 40.0], [-14.5, 1.53, 40.01], [-14.5, 2.85, 37.96], [-12.56, 4.27, 37.96], [-12.56, 0.1, 35.92], [-14.5, 1.53, 35.92], [-14.5, 2.85, 33.88], [-12.56, 4.27, 33.88], [-12.55, 5.47, 31.73], [-14.45, 1.5, 31.85], [-14.55, 2.64, 29.68], [-12.56, 4.03, 29.74], [-12.57, 5.44, 27.75], [-14.64, 1.15, 27.77], [-2.89, 3.26, 45.65], [-4.83, 4.42, 46.31], [-0.95, 0.08, 44.18], [-2.89, 1.52, 44.04], [-2.88, 2.87, 42.01], [-0.95, 4.3, 42.07], [-0.95, 0.1, 40.0], [-2.88, 1.53, 40.01], [-2.88, 2.85, 37.96], [-0.95, 4.27, 37.96], [-0.95, 0.1, 35.92], [-2.88, 1.53, 35.92], [-2.88, 2.85, 33.88], [-0.95, 4.27, 33.88], [-0.89, 0.13, 31.87], [-2.88, 1.53, 31.88], [-2.87, 3.04, 30.02], [-0.89, 4.27, 29.86], [-1.4, 5.45, 27.82], [-2.77, 1.91, 27.88], [-6.76, 3.26, 45.65], [-8.7, 4.42, 46.31], [-4.82, 0.08, 44.18], [-6.76, 1.52, 44.04], [-6.75, 2.87, 42.01], [-4.82, 4.3, 42.07], [-4.82, 0.1, 40.0], [-6.75, 1.53, 40.01], [-6.75, 2.85, 37.96], [-4.82, 4.27, 37.96], [-4.82, 0.1, 35.92], [-6.75, 1.53, 35.92], [-6.75, 2.85, 33.88], [-4.82, 4.27, 33.88], [-4.84, 0.18, 31.95], [-6.79, 1.57, 31.84], [-6.81, 3.03, 29.92], [-4.83, 4.47, 29.85], [-4.81, 0.86, 28.38], [-6.76, 2.0, 27.74], [-10.63, 3.26, 45.65], [-12.57, 4.42, 46.31], [-8.69, 0.08, 44.18], [-10.63, 1.52, 44.04], [-10.62, 2.87, 42.01], [-8.69, 4.3, 42.07], [-8.69, 0.1, 40.0], [-10.63, 1.53, 40.01], [-10.63, 2.85, 37.96], [-8.69, 4.27, 37.96], [-8.69, 0.1, 35.92], [-10.63, 1.53, 35.92], [-10.63, 2.85, 33.88], [-8.69, 4.27, 33.88], [-8.73, 0.1, 31.83], [-10.65, 1.5, 31.84], [-10.55, 2.68, 29.69], [-8.74, 4.35, 29.73], [-8.28, 0.15, 27.65], [-10.54, 1.29, 27.71]], "relaxed_positions_A": [[-7.24, 2.25, 7.45], [-7.86, 0.68, 7.88], [-5.24, 2.25, 7.61], [-9.62, 0.36, 7.72], [-7.04, 5.14, 9.13], [-7.75, 3.25, 9.18], [-5.18, 5.09, 9.23], [-9.85, 3.3, 9.34], [-9.84, 0.56, 10.76], [-5.21, 2.35, 10.87], [-7.74, 0.47, 10.93], [-7.06, 2.43, 10.99], [-9.64, 3.08, 12.41], [-5.16, 5.02, 12.51], [-7.78, 3.15, 12.53], [-7.25, 4.94, 12.65], [-7.25, 2.2, 14.05], [-7.78, 0.4, 14.17], [-5.16, 2.28, 14.19], [-9.64, 0.33, 14.29], [-7.06, 5.16, 15.7], [-7.74, 3.21, 15.81], [-5.2, 5.09, 15.83], [-9.84, 3.3, 15.94], [-9.84, 0.55, 17.35], [-5.2, 2.34, 17.46], [-7.74, 0.47, 17.48], [-7.06, 2.42, 17.59], [-9.64, 3.08, 19.0], [-5.16, 5.02, 19.11], [-7.78, 3.15, 19.12], [-7.25, 4.94, 19.24], [-7.25, 2.2, 20.65], [-7.78, 0.4, 20.76], [-5.16, 2.28, 20.78], [-9.64, 0.34, 20.88], [-7.05, 5.19, 22.32], [-7.72, 3.23, 22.38], [-5.19, 5.11, 22.44], [-9.82, 3.3, 22.49], [-9.83, 0.57, 23.92], [-5.15, 2.39, 24.06], [-7.76, 0.5, 24.12], [-7.01, 2.42, 24.17], [-9.58, 3.21, 25.44], [-5.32, 5.08, 25.69], [-7.82, 3.31, 25.53], [-7.35, 5.0, 25.96], [-2.08, 2.25, 7.45], [-2.7, 0.68, 7.88], [-0.08, 2.25, 7.61], [-4.45, 0.36, 7.72], [-1.88, 5.14, 9.13], [-2.59, 3.25, 9.18], [-0.02, 5.09, 9.23], [-4.69, 3.3, 9.34], [-4.67, 0.56, 10.76], [-0.05, 2.35, 10.87], [-2.58, 0.47, 10.93], [-1.9, 2.43, 10.99], [-4.48, 3.08, 12.41], [-0.0, 5.02, 12.51], [-2.62, 3.15, 12.53], [-2.09, 4.94, 12.65], [-2.09, 2.2, 14.05], [-2.62, 0.4, 14.17], [-0.0, 2.28, 14.19], [-4.48, 0.33, 14.29], [-1.9, 5.16, 15.7], [-2.58, 3.21, 15.81], [-0.04, 5.09, 15.83], [-4.67, 3.3, 15.94], [-4.67, 0.55, 17.35], [-0.04, 2.34, 17.46], [-2.58, 0.47, 17.48], [-1.9, 2.42, 17.59], [-4.48, 3.08, 19.0], [-0.0, 5.02, 19.11], [-2.62, 3.15, 19.12], [-2.09, 4.94, 19.24], [-2.09, 2.2, 20.65], [-2.62, 0.4, 20.76], [-0.0, 2.28, 20.78], [-4.48, 0.34, 20.89], [-1.91, 5.18, 22.33], [-2.57, 3.2, 22.42], [-0.05, 5.1, 22.41], [-4.67, 3.32, 22.5], [-4.67, 0.59, 23.99], [-0.05, 2.36, 24.03], [-2.56, 0.43, 24.22], [-1.9, 2.38, 24.24], [-4.44, 3.29, 25.47], [-15.35, 5.11, 25.67], [-2.66, 3.29, 25.66], [-1.91, 4.89, 25.99], [-12.4, 2.25, 7.45], [-13.03, 0.68, 7.88], [-10.4, 2.25, 7.61], [-14.78, 0.36, 7.72], [-12.2, 5.14, 9.13], [-12.92, 3.25, 9.18], [-10.34, 5.09, 9.23], [-15.01, 3.3, 9.34], [-15.0, 0.56, 10.76], [-10.37, 2.35, 10.87], [-12.9, 0.47, 10.93], [-12.23, 2.43, 10.99], [-14.8, 3.08, 12.41], [-10.32, 5.02, 12.51], [-12.94, 3.15, 12.53], [-12.42, 4.94, 12.65], [-12.42, 2.2, 14.05], [-12.94, 0.4, 14.17], [-10.32, 2.28, 14.19], [-14.8, 0.33, 14.29], [-12.22, 5.16, 15.7], [-12.9, 3.21, 15.81], [-10.36, 5.09, 15.83], [-15.0, 3.3, 15.94], [-15.0, 0.55, 17.35], [-10.36, 2.34, 17.46], [-12.9, 0.47, 17.48], [-12.22, 2.42, 17.59], [-14.8, 3.08, 19.0], [-10.32, 5.02, 19.11], [-12.94, 3.15, 19.12], [-12.42, 4.94, 19.24], [-12.42, 2.2, 20.65], [-12.94, 0.4, 20.76], [-10.32, 2.28, 20.78], [-14.8, 0.34, 20.88], [-12.22, 5.15, 22.29], [-12.93, 3.21, 22.36], [-10.36, 5.09, 22.41], [-15.04, 3.31, 22.49], [-14.97, 0.59, 23.9], [-10.31, 2.35, 24.02], [-12.89, 0.46, 24.09], [-12.17, 2.36, 24.11], [-14.75, 3.23, 25.41], [-10.35, 5.07, 25.69], [-13.0, 3.31, 25.4], [-12.37, 4.89, 25.84], [-14.51, 3.27, 45.67], [-0.96, 4.42, 46.34], [-12.56, 0.09, 44.21], [-14.5, 1.53, 44.07], [-14.5, 2.87, 42.04], [-12.56, 4.3, 42.09], [-12.56, 0.11, 40.03], [-14.5, 1.54, 40.03], [-14.5, 2.86, 37.99], [-12.56, 4.28, 37.99], [-12.56, 0.11, 35.95], [-14.5, 1.54, 35.95], [-14.5, 2.86, 33.91], [-12.56, 4.28, 33.91], [-12.55, 5.47, 31.75], [-14.45, 1.51, 31.87], [-14.54, 2.64, 29.7], [-12.56, 4.05, 29.74], [-12.56, 5.47, 27.74], [-14.65, 1.18, 27.78], [-2.89, 3.27, 45.67], [-4.83, 4.42, 46.34], [-0.95, 0.09, 44.21], [-2.89, 1.53, 44.07], [-2.88, 2.87, 42.04], [-0.95, 4.3, 42.09], [-0.95, 0.11, 40.03], [-2.88, 1.54, 40.03], [-2.89, 2.86, 37.99], [-0.95, 4.28, 37.99], [-0.95, 0.11, 35.95], [-2.88, 1.54, 35.95], [-2.89, 2.86, 33.91], [-0.95, 4.28, 33.91], [-0.89, 0.14, 31.89], [-2.88, 1.54, 31.9], [-2.87, 3.05, 30.03], [-0.88, 4.28, 29.89], [-1.4, 5.43, 27.84], [-2.77, 1.9, 27.89], [-6.76, 3.27, 45.67], [-8.7, 4.42, 46.34], [-4.82, 0.09, 44.21], [-6.76, 1.53, 44.07], [-6.76, 2.87, 42.04], [-4.82, 4.3, 42.09], [-4.82, 0.11, 40.03], [-6.76, 1.54, 40.03], [-6.76, 2.86, 37.99], [-4.82, 4.28, 37.99], [-4.82, 0.11, 35.95], [-6.76, 1.54, 35.95], [-6.76, 2.86, 33.91], [-4.82, 4.28, 33.91], [-4.85, 0.18, 31.96], [-6.79, 1.58, 31.86], [-6.82, 3.04, 29.94], [-4.83, 4.47, 29.85], [-4.8, 0.89, 28.44], [-6.75, 2.0, 27.74], [-10.64, 3.27, 45.67], [-12.57, 4.42, 46.34], [-8.69, 0.09, 44.21], [-10.63, 1.53, 44.07], [-10.63, 2.87, 42.04], [-8.69, 4.3, 42.09], [-8.69, 0.11, 40.03], [-10.63, 1.54, 40.03], [-10.63, 2.86, 37.99], [-8.69, 4.28, 37.99], [-8.69, 0.11, 35.95], [-10.63, 1.54, 35.95], [-10.63, 2.86, 33.91], [-8.69, 4.28, 33.91], [-8.73, 0.1, 31.85], [-10.66, 1.51, 31.86], [-10.56, 2.69, 29.71], [-8.75, 4.37, 29.74], [-8.27, 0.15, 27.65], [-10.53, 1.32, 27.72]], "largest_force_eV_per_A": 0.034}, "run_times": ["structure search with the learned potential PET-MAD and D3 (224 atoms): 362 s on 16 vCPUs (AMD EPYC).", "r²SCAN+rVV10 potentials and edges of a bulk crystal in our DFT code, 2 runs (2 to 16 atoms): 5 to 9 s each on 16 vCPUs (AMD EPYC, Intel Xeon).", "HSE06 band edges of a bulk crystal in our DFT code, 2 runs (2 to 16 atoms): 6 to 14 s each on 16 vCPUs (AMD EPYC).", "r²SCAN+rVV10 relaxation of a slab in our DFT code, 5 runs (80 to 224 atoms): 75 to 1,081 s each on 16 vCPUs (AMD EPYC, Intel Xeon).", "r²SCAN+rVV10 single point of a slab in our DFT code, 5 runs (80 to 224 atoms): 94 to 440 s each on 16 vCPUs (Intel Xeon)."]}